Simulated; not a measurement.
{"material": "P4/nmm LaOF(001) on Pnma CaSnO₃(010)", "family": "junctions of semiconductors and insulators", "design": {"substrate": "CaSnO3", "film": "LaOF", "fit": 1}, "method": "One abrupt interface between two stoichiometric slabs in vacuum, at 0 K, with the film strained to the substrate. Indices are on the axes of each space group's standard setting. Each crystal was relaxed beforehand in r²SCAN+rVV10 in VASP. The learned potential PET-MAD ranked its faces and endings, and with D3 chose the arrangement, and but for magnetic metals and some other magnets set the film's thinning and inner displacements and each slab's far face, which DFT holds as they are. r²SCAN+rVV10 in our DFT code (PAW, 480 eV, dipole correction) relaxed up to 6 Å on each side of the interface, and the same atoms of each slab alone, for up to three pairs of endings. The values are those of the pair with the highest work of separation less the cost of its two cuts, which is the potential's less what the bare slabs gain in DFT. Band edges are those of the unstrained bulk crystals in HSE06, plus any spin–orbit shift from r²SCAN in VASP, lined up by the atoms' potentials in each slab's middle, and followed to the interface along any field there.", "check_against_measurements": {"summary": "The valence offsets were compared with published measurements on 103 pairs, whatever face was measured, and the conduction offsets on 40, many of them derived from measured gaps. They were 0.91 and 0.93 eV off (root mean square). Half of the valence offsets were within 0.38 eV, but 19 missed by over 1 eV, and the worst by 3.9 eV. Sorted afterwards, those with a face that is said to be made neutral by a partly filled plane, or with a warning of a field, did no better than predicting no change, and those with a gap of over 6 eV were about 1.2 eV off. The work and the dipole are unchecked. About a fifth of the library was added after this comparison: most of its magnets, ordered alloys and semimetals, every crystal of over 24 atoms, and those with Pr, Nd or a noble gas.", "properties": {"valence offset": {"bar": "missed, with a mean error in a change of 0.92 eV, against a bar of 0.35 and 1.76 for predicting no change", "least_change_taken_as_resolved": "0.95 eV"}, "conduction offset": {"bar": "missed, with a mean error in a change of 0.70 eV, against a bar of 0.35 and 1.42 for predicting no change", "least_change_taken_as_resolved": "0.95 eV"}}}, "warnings": ["Nothing tests how far the two crystals would react in time, or whether this interface could be grown. Other faces, endings or oxygen contents can give very different values."], "caution": "Some of these results are doubtful; see the notes after them.", "substrate": {"formula": "CaSnO3", "space_group": "Pnma", "lattice_lengths_A": [5.683, 7.885, 5.51], "face": "(010)", "cells_in_the_ending": 1, "outer_planes_before_relaxing": "O₂, Sn₂ at 0.4 Å, O₂ at 0.9 Å, Ca₂O₂ at 2.4 Å", "on_the_relaxed_bare_face": "each element's outermost atom lies at a depth of 0.0 Å for O, 0.4 Å for Sn and 2.3 Å for Ca", "hse06_gap_eV": 4.21, "r2scan_rvv10_gap_without_spin_orbit_coupling_eV": 3.25, "spin_orbit_coupling_included": true, "bare_ionisation_energy_eV": 7.58, "bare_electron_affinity_eV": 3.37}, "film": {"formula": "LaOF", "space_group": "P4/nmm", "lattice_lengths_A": [4.059, 4.059, 5.797], "face": "(001)", "cells_in_the_ending": 1, "outer_planes_before_relaxing": "F, La at 1.6 Å, O₂ at 2.9 Å (the cut goes through a plane of F₂, and leaves it partly filled, with F)", "on_the_relaxed_bare_face": "each element's outermost atom lies at a depth of 0.0 Å for F, 1.1 Å for La and 2.3 Å for O", "note": "The lattice lengths are the unstrained crystal's, and the bare levels the strained film's.", "hse06_gap_eV": 6.39, "r2scan_rvv10_gap_without_spin_orbit_coupling_eV": 5.02, "spin_orbit_coupling_included": true, "bare_ionisation_energy_eV": 6.66, "bare_electron_affinity_eV": 0.27}, "fit": "2 cells of LaOF(001) on 1 of CaSnO₃(010), with [1-10] along [001], in 31.3 Å² and 98 atoms; the film is strained by −1.0% and −4.0% in the plane and +2.1% along its normal", "values": {"valence_offset_eV": 1.03, "conduction_offset_eV": 3.22, "work_of_separation_J_per_m2": 2.18, "shortest_distance_across_A": 2.04, "interface_dipole_eV": 0.12, "alignment": "staggered (type II), with the lower conduction edge in CaSnO₃ and the higher valence edge in LaOF"}, "standard_errors": {}, "definitions": {"valence_offset_eV": "The film's valence edge less the substrate's.", "conduction_offset_eV": "The film's conduction edge less the substrate's.", "work_of_separation_J_per_m2": "The energy to part the interface into two relaxed slabs, with the film still strained.", "shortest_distance_across_A": "The shortest distance between an atom of the substrate and one of the film.", "interface_dipole_eV": "How far joining raises the film's levels against the substrate's, from where a common vacuum level puts them."}, "search": ["the learned potential PET-MAD, with D3's dispersion, relaxed 32 placings of 2 pairs of endings, and has a work of separation of 2.25 J/m² for this one", "CaSnO₃ ends, before relaxing and in one cell of its face, in O₂, Sn₂ at 0.4 Å, O₂ at 0.9 Å, Ca₂O₂ at 2.4 Å", "LaOF ends, before relaxing and in one cell of its face, in F, La at 1.6 Å, O₂ at 2.9 Å (the cut goes through a plane of F₂, and leaves it partly filled, with F)"], "other_endings": ["in the same DFT with CaSnO₃ ending in Ca₂O₂, O₂ at 1.5 Å, Sn₂ at 2.0 Å, O₂ at 2.4 Å, which ranks 0.46 J/m² behind: valence offset +1.21 eV, conduction offset +3.40 eV, dipole +1.77 eV and work of separation 1.73 J/m², with a bare ionisation energy of 6.10 eV for CaSnO₃ and F–Ca nearest across (its joined cell's furthest atom, of F, moved 2.24 Å; less sure, for a rearranged joined cell and a rearranged bare slab)"], "bonding": "shortest distance across 2.04 Å (F–Sn, the film's atom first); contacts within 1.17 times their covalent radii and 0.7 Å of both atoms' shortest: F–Sn 6.4 per nm² at 2.04 Å, La–O 6.4 per nm² at 2.72 Å", "structure": {"cell_A": [[5.51, 0.0, 0.0], [0.0, 5.683, 0.0], [0.0, 0.0, 56.0]], "symbols": "Ca Ca O O O O Sn Sn O O Ca Ca O O O O Sn Sn O O Ca Ca O O O O Sn Sn O O Ca Ca O O O O Sn Sn O O Ca Ca O O O O Sn Sn O O F La O O La F F La O O La F F La O O La F F La O O La F F La O O La F F La O O La F F La O O La F F La O O La F", "substrate_atoms": 50, "positions_from_the_learned_potential_A": [[2.88, 0.35, 7.07], [5.38, 3.2, 7.07], [3.23, 2.62, 6.88], [5.04, 5.46, 6.89], [1.04, 1.75, 8.45], [1.72, 4.59, 8.45], [0.02, 0.01, 8.84], [2.74, 2.85, 8.84], [4.46, 3.94, 9.26], [3.8, 1.1, 9.26], [2.83, 5.37, 10.83], [5.44, 2.53, 10.83], [2.18, 3.06, 10.82], [0.57, 0.22, 10.82], [3.84, 1.14, 12.36], [4.42, 3.98, 12.36], [2.76, 2.84, 12.78], [0.0, 0.0, 12.78], [1.67, 4.54, 13.21], [1.09, 1.7, 13.21], [2.68, 0.31, 14.76], [0.08, 3.15, 14.76], [3.32, 2.62, 14.76], [4.94, 5.47, 14.76], [1.09, 1.7, 16.3], [1.67, 4.54, 16.3], [0.0, 0.0, 16.73], [2.76, 2.84, 16.73], [4.42, 3.98, 17.15], [3.84, 1.14, 17.15], [2.83, 5.38, 18.7], [5.43, 2.54, 18.7], [2.19, 3.06, 18.7], [0.57, 0.22, 18.7], [3.85, 1.14, 20.24], [4.42, 3.98, 20.24], [2.76, 2.83, 20.66], [5.5, 5.67, 20.66], [1.64, 4.51, 21.13], [1.11, 1.67, 21.13], [2.63, 0.3, 22.65], [0.13, 3.14, 22.65], [3.37, 2.62, 22.63], [4.89, 5.46, 22.63], [1.15, 1.66, 24.2], [1.61, 4.5, 24.2], [5.44, 0.04, 24.56], [2.82, 2.89, 24.56], [4.45, 4.0, 25.12], [3.82, 1.16, 25.12], [1.39, 4.35, 49.12], [2.76, 2.92, 47.73], [1.38, 4.34, 46.31], [1.38, 1.5, 46.53], [5.51, 2.92, 45.13], [1.38, 4.34, 43.45], [1.38, 1.5, 43.45], [2.76, 2.92, 41.78], [1.38, 4.34, 40.49], [1.38, 1.5, 40.49], [5.51, 2.92, 39.2], [1.38, 4.34, 37.53], [1.38, 1.5, 37.53], [2.76, 2.92, 35.86], [1.38, 4.34, 34.57], [1.38, 1.5, 34.57], [5.51, 2.92, 33.28], [1.38, 4.34, 31.61], [1.38, 1.5, 31.61], [2.75, 2.92, 29.9], [1.36, 4.32, 28.7], [1.4, 1.48, 28.69], [5.49, 2.93, 27.34], [2.39, 2.98, 26.57], [4.15, 1.51, 49.12], [0.0, 0.08, 47.73], [4.13, 1.5, 46.31], [4.14, 4.34, 46.53], [2.75, 0.08, 45.13], [4.13, 1.5, 43.45], [4.13, 4.34, 43.45], [0.0, 0.08, 41.78], [4.13, 1.5, 40.49], [4.13, 4.34, 40.49], [2.75, 0.08, 39.2], [4.13, 1.5, 37.53], [4.13, 4.34, 37.53], [0.0, 0.08, 35.86], [4.13, 1.5, 34.57], [4.13, 4.34, 34.57], [2.75, 0.08, 33.28], [4.13, 1.5, 31.61], [4.13, 4.34, 31.61], [0.01, 0.07, 29.9], [4.15, 1.51, 28.59], [4.12, 4.35, 28.59], [2.78, 0.08, 27.33], [0.37, 0.13, 26.57]], "relaxed_positions_A": [[2.88, 0.35, 7.07], [5.38, 3.2, 7.07], [3.23, 2.62, 6.88], [5.04, 5.46, 6.89], [1.04, 1.75, 8.45], [1.72, 4.59, 8.45], [0.02, 0.01, 8.84], [2.74, 2.85, 8.84], [4.46, 3.94, 9.26], [3.8, 1.1, 9.26], [2.83, 5.37, 10.83], [5.44, 2.53, 10.83], [2.18, 3.06, 10.82], [0.57, 0.22, 10.82], [3.84, 1.14, 12.36], [4.42, 3.98, 12.36], [2.76, 2.84, 12.78], [0.0, 0.0, 12.78], [1.67, 4.54, 13.21], [1.09, 1.7, 13.21], [2.68, 0.31, 14.76], [0.08, 3.15, 14.76], [3.32, 2.62, 14.76], [4.94, 5.47, 14.76], [1.09, 1.7, 16.3], [1.67, 4.54, 16.3], [0.0, 0.0, 16.73], [2.76, 2.84, 16.73], [4.42, 3.98, 17.15], [3.84, 1.14, 17.15], [2.83, 5.38, 18.7], [5.43, 2.54, 18.7], [2.19, 3.06, 18.7], [0.57, 0.22, 18.7], [3.85, 1.15, 20.22], [4.41, 3.99, 20.22], [2.76, 2.84, 20.66], [5.5, 5.68, 20.66], [1.65, 4.52, 21.12], [1.1, 1.68, 21.12], [2.63, 0.3, 22.68], [0.13, 3.14, 22.68], [3.37, 2.61, 22.62], [4.89, 5.45, 22.62], [1.15, 1.65, 24.18], [1.6, 4.49, 24.18], [5.44, 0.04, 24.56], [2.82, 2.88, 24.56], [4.47, 3.97, 25.08], [3.8, 1.13, 25.09], [1.39, 4.35, 49.12], [2.76, 2.92, 47.74], [1.38, 4.34, 46.32], [1.38, 1.5, 46.53], [5.51, 2.92, 45.14], [1.38, 4.34, 43.45], [1.38, 1.5, 43.45], [2.76, 2.92, 41.78], [1.38, 4.34, 40.49], [1.38, 1.5, 40.49], [5.51, 2.92, 39.2], [1.38, 4.34, 37.53], [1.38, 1.5, 37.53], [2.76, 2.92, 35.86], [1.38, 4.34, 34.57], [1.38, 1.5, 34.57], [5.51, 2.92, 33.28], [1.38, 4.34, 31.61], [1.38, 1.5, 31.61], [2.75, 2.92, 29.94], [1.36, 4.33, 28.7], [1.4, 1.48, 28.7], [5.49, 2.93, 27.37], [2.39, 2.97, 26.55], [4.15, 1.51, 49.12], [0.0, 0.08, 47.74], [4.13, 1.5, 46.32], [4.14, 4.34, 46.53], [2.75, 0.08, 45.14], [4.13, 1.5, 43.45], [4.13, 4.34, 43.45], [0.0, 0.08, 41.78], [4.13, 1.5, 40.49], [4.13, 4.34, 40.49], [2.76, 0.08, 39.2], [4.13, 1.5, 37.53], [4.13, 4.34, 37.53], [0.0, 0.08, 35.86], [4.13, 1.5, 34.57], [4.13, 4.34, 34.57], [2.76, 0.08, 33.28], [4.13, 1.5, 31.61], [4.13, 4.34, 31.61], [0.01, 0.08, 29.94], [4.14, 1.51, 28.62], [4.13, 4.35, 28.62], [2.78, 0.09, 27.37], [0.37, 0.12, 26.55]], "largest_force_eV_per_A": 0.032}, "notes_on_the_results": {"warnings": ["In the slab of LaOF, the elements' potentials have shifted from the bulk's by amounts that differ by 0.31 eV, and their mean places its edges.", "LaOF's bare levels, and so the dipole, are those of its partly filled plane, and may be far from a real surface's. So may the line-up, where the crystals hardly bond.", "The joined cell has rearranged, moving an atom of F in LaOF by 2.4 Å, and another search could end elsewhere.", "Alone, the slab of LaOF has rearranged, moving an atom of F by 2.1 Å, much as in the joined cell. Its bare levels are that slab's, and the work is measured against it."]}, "run_times": ["structure search with the learned potential PET-MAD and D3 (98 atoms): 208 s on 16 vCPUs (AMD EPYC).", "r²SCAN+rVV10 potentials and edges of a bulk crystal in our DFT code, 2 runs (6 to 20 atoms): 4 to 6 s each on 16 vCPUs (AMD EPYC).", "HSE06 band edges of a bulk crystal in our DFT code (20 atoms): 8 s on 60 vCPUs (AMD EPYC).", "HSE06 band edges of a bulk crystal in our DFT code (6 atoms): 8 s on 16 vCPUs (AMD EPYC).", "r²SCAN+rVV10 relaxation of a slab in our DFT code, 5 runs (48 to 98 atoms): 51 to 545 s each on 16 vCPUs (AMD EPYC, Intel Xeon).", "r²SCAN+rVV10 single point of a slab in our DFT code, 5 runs (48 to 98 atoms): 18 to 136 s each on 16 vCPUs (AMD EPYC, Intel Xeon)."]}